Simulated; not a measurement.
{"material": "amorphous Ge₃₄Se₆₆", "family": "chalcogenide glasses", "design": {"Ge": 34, "As": 0, "Sb": 0, "Si": 0, "Ga": 0, "chalcogens": {"Se": 100}}, "nominal_atomic_percent": {"Ge": 34, "Se": 66.0}, "method": "One small cell of this glass, which a learned potential quenched from the melt. r²SCAN-D3 in the DFT code relaxed the atoms without spin, in a cell whose volume the potential had set, and HSE06 was run on the result. A gap lies between a cell's highest filled and lowest empty levels at Γ. The gap without tail states leaves about four orbitals per hundred atoms out of each band. The formation energy is from the elements' crystals, with no correction. The quench is many orders of magnitude faster than any real melt's, and the glass has no hydrogen or pores, so a deposited film may be denser or lighter. This composition may crystallise or unmix when it is really melted. In tests r²SCAN-D3 lowered the potential's resting cells by 20 to 75 meV/atom, so the potential's structures are approximate.", "check_against_measurements": "None of these values has been checked against measurements.", "atoms_in_the_cell": {"Ge": 27, "Se": 52}, "shows_crystalline_order": false, "formation_energy_ev_per_atom": -0.199, "r2scan_gap_ev": 1.509, "r2scan_gap_without_tail_states_ev": 1.97, "hse06_gap_ev": 2.004, "hse06_gap_without_tail_states_ev": 2.525, "relaxation": {"converged": true, "steps": 21, "energy_change_ev": -2.605, "largest_force_left_ev_per_angstrom": 0.038}, "structure_from_the_learned_potential": {"cubic_cell_side_angstrom": 13.635, "positions_angstrom": {"Ge": [[2.248, 9.87, 12.917], [10.8, 8.861, 1.831], [2.154, 13.009, 11.333], [3.97, 5.246, 4.186], [12.918, 8.845, 4.953], [1.581, 4.694, 1.7], [5.471, 4.997, 10.574], [5.729, 7.03, 7.478], [9.224, 5.979, 0.195], [2.447, 6.306, 12.77], [4.622, 11.412, 1.365], [7.851, 13.503, 1.708], [9.043, 3.061, 1.004], [7.565, 10.167, 2.478], [6.186, 10.139, 7.067], [5.848, 5.023, 1.143], [10.611, 0.776, 7.659], [4.677, 1.715, 10.461], [7.015, 0.021, 7.849], [3.957, 3.204, 7.058], [1.582, 8.279, 7.27], [12.095, 12.363, 4.952], [0.251, 8.02, 10.615], [1.941, 2.246, 4.347], [11.676, 8.194, 8.238], [5.929, 12.769, 4.613], [13.005, 0.235, 10.117]], "Se": [[8.036, 11.484, 7.743], [12.008, 2.693, 7.986], [13.624, 9.216, 12.66], [2.266, 11.427, 1.066], [3.609, 0.877, 12.444], [13.566, 12.979, 12.243], [6.618, 2.852, 11.08], [10.063, 0.997, 1.512], [0.429, 2.839, 2.588], [3.154, 10.866, 10.966], [6.955, 8.249, 5.835], [6.688, 2.787, 1.23], [11.149, 10.278, 5.668], [0.314, 5.765, 0.026], [4.167, 2.904, 3.75], [13.099, 6.946, 6.479], [11.528, 12.536, 8.808], [5.071, 8.917, 8.8], [12.86, 12.011, 2.702], [6.538, 1.096, 5.773], [8.853, 8.275, 3.054], [6.96, 5.382, 8.591], [3.398, 3.553, 9.565], [3.778, 5.833, 6.575], [8.1, 11.174, 0.317], [9.607, 4.963, 2.322], [12.127, 2.434, 10.319], [5.869, 11.303, 12.974], [4.959, 13.436, 9.062], [1.855, 13.477, 4.353], [5.928, 6.149, 3.244], [12.064, 6.632, 10.139], [2.242, 6.705, 10.439], [3.613, 4.352, 0.179], [0.088, 9.701, 8.874], [1.543, 3.109, 6.477], [3.653, 8.11, 0.045], [5.307, 9.561, 2.665], [1.414, 9.766, 5.294], [10.461, 0.451, 5.301], [1.557, 0.226, 9.194], [6.944, 6.591, 13.348], [2.007, 6.287, 3.398], [10.885, 11.261, 1.595], [4.869, 13.484, 2.557], [10.608, 7.826, 13.311], [9.726, 4.022, 12.561], [4.517, 11.362, 5.875], [12.775, 7.927, 2.76], [0.37, 13.158, 6.157], [8.15, 11.952, 3.968], [8.629, 1.445, 8.825]]}}, "structure_relaxed_by_dft": {"cubic_cell_side_angstrom": 13.635, "positions_angstrom": {"Ge": [[2.165, 9.876, 13.017], [10.716, 8.927, 1.761], [2.157, 13.049, 11.283], [4.13, 5.245, 4.159], [12.76, 8.903, 4.877], [1.665, 4.55, 1.66], [5.307, 5.191, 10.575], [5.816, 6.946, 7.517], [9.034, 6.196, 13.45], [2.17, 6.273, 12.823], [4.535, 11.39, 1.468], [9.146, 0.373, 2.013], [9.434, 3.045, 0.349], [7.406, 10.045, 2.618], [6.031, 10.061, 7.275], [6.391, 4.839, 1.26], [10.564, 0.902, 7.601], [4.669, 1.896, 10.658], [6.996, 13.611, 8.035], [4.081, 3.241, 7.123], [1.045, 7.792, 7.264], [12.028, 12.539, 4.869], [0.089, 8.088, 10.637], [2.186, 2.13, 4.32], [11.421, 8.662, 8.371], [5.899, 12.526, 4.762], [13.203, 0.304, 9.917]], "Se": [[7.81, 11.381, 8.173], [11.951, 2.811, 7.874], [13.546, 9.274, 12.691], [2.192, 11.473, 1.144], [3.431, 0.991, 12.493], [13.556, 13.055, 12.087], [6.474, 3.14, 11.413], [11.093, 1.568, 1.051], [0.777, 2.522, 2.435], [3.2, 10.889, 11.139], [7.112, 8.314, 6.083], [7.558, 1.645, 0.669], [11.082, 10.465, 5.52], [0.121, 5.574, 0.183], [4.377, 2.92, 3.73], [12.291, 7.136, 6.426], [11.686, 12.669, 8.574], [4.79, 8.697, 8.795], [12.734, 12.225, 2.591], [6.463, 0.883, 5.901], [8.871, 8.228, 3.067], [6.935, 5.294, 8.684], [3.332, 3.55, 9.553], [3.84, 5.824, 6.528], [7.855, 11.318, 0.628], [9.13, 4.923, 1.861], [12.34, 2.497, 10.158], [5.79, 11.254, 13.081], [5.217, 13.474, 9.587], [2.022, 13.335, 4.399], [6.115, 6.153, 3.414], [11.827, 6.863, 10.096], [2.002, 6.657, 10.489], [3.513, 4.491, 0.086], [0.151, 9.682, 8.864], [1.683, 3.017, 6.417], [3.401, 8.036, 0.149], [5.137, 9.441, 2.684], [1.375, 9.299, 5.311], [10.261, 0.497, 5.267], [1.774, 0.114, 9.056], [6.792, 6.767, 13.254], [2.056, 6.1, 3.408], [10.905, 11.341, 1.418], [5.039, 13.371, 2.7], [10.497, 8.061, 13.197], [9.807, 4.41, 12.055], [4.384, 11.301, 6.121], [12.718, 8.08, 2.656], [0.374, 13.082, 6.079], [7.948, 11.401, 4.474], [8.607, 1.49, 8.838]]}}, "run_times": ["a learned potential's quench at 0.5 K/ps in LAMMPS, 4 melts to a run, 4 runs (400 atoms): 6,774 to 6,803 s each on 4 vCPUs (AMD EPYC).", "a learned potential's quench of 6 small cells in LAMMPS (80 atoms): 229 s on 4 vCPUs (AMD EPYC).", "r²SCAN-D3 relaxation, 6 runs (79 to 80 atoms): 185 to 613 s each on 16 vCPUs (AMD EPYC).", "r²SCAN-D3 single point, 6 runs (79 to 80 atoms): 13 to 25 s each on 16 vCPUs (AMD EPYC, Intel Xeon).", "HSE06 single point, 6 runs (79 to 80 atoms): 43 to 56 s each on 16 vCPUs (AMD EPYC, Intel Xeon)."]}